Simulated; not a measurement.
{"property": "local vibrational modes of a defect", "host": "wurtzite ZnO", "formula": "ZnO", "defect": "Ag on a site of Zn paired with an interstitial Li", "symbol": "Ag_Zn–Li_i", "charge": "0", "space_group_of_the_host": "P6_3mc", "series": ["Local modes of an interstitial Li paired with another defect, in wurtzite ZnO", "Local modes of Ag_Zn–Li_i in wurtzite ZnO, by charge", "Local modes of Ag_Zn–Li_i(0) across hosts"], "method": "Every value is calculated by DFT, and not measured, in the plane-wave PAW program VASP 6.6.1, and is in the meta-GGA r²SCAN unless it's under another method's name. The cell has 72 sites, on the lattice of r²SCAN in our DFT code, with one mean-value k-point, a cutoff of 500 eV and the PAW files Ag_sv_GW, Li_sv_GW, O_GW_new and Zn_GW. Each run began with a rough one in PBEsol. The form and spin that it starts from were the lowest at this charge in HSE06, in a search of many sites, shapes and spins in our DFT code, on an earlier build, in which this charge is stable for some Fermi levels. That leaves out states whose carrier spreads into the host's bands. Such a search misses a lower form in about 4% of cases. r²SCAN relaxed that start, and moved the light atom (Li#1) by ±0.02 Å along three axes. The other force constants began as the perfect supercell's in r²SCAN, with guessed springs for new bonds. Those that a local mode needs were then calculated, by further moves along it, until at least 95% of it lay along calculated moves. That analysis is by our own code. To compare methods, the screened hybrid HSE06 and the GGAs PBEsol and RPBE were each set to relax the defect in that cell, and to move it there along the highest of those modes, up to three (only the highest of a degenerate set), allowing for a small change in their shape. All keep that one lattice. Each method's own would change its values. There is no dispersion term, spin–orbit coupling, temperature or zero-point expansion of the lattice.", "lab_check": "For modes of heavier atoms, r²SCAN passed a check against 45 measured lines in semiconductors, with none in an oxide. It found no mode for one. Its harmonic values of the rest were 2.0% off on average and 9% at worst, and its changes between defects in one host were 8% off, with the right sign in 269 of the 270 that were over 3%. HSE06 was about 2% off, and PBEsol and RPBE 3 to 4% too low. Over both H and heavier atoms, 45 isotope shifts were 4.6% off. Most of the measured lines were read in abstracts, reviews and tables, and no mode in a gap of the host's bands was among them.", "known_error": "In 95 defects in oxides, nitrides and other crystals with wide gaps, a cell of about twice this size changed local modes by 0.5% on average and 2.6% at most, but for one that relaxed otherwise. A 2×2×2 k-mesh changed those of about 120 defects by 0.2% on average and 3% at most. Harder PAW files at 950 eV changed 115 defects' modes by 0.5% on average and 7% at most. Moving every atom changed three defects' by at most 0.2%. A mode near a band's edge can count as local in one cell and not in another, and one can be missed if it's weakly localised, above all in a gap, or if it lies mostly on a displaced neighbour. Under 1,000 cm⁻¹ HSE06's values, which come from its forces, are now and then rough. ", "definitions": "A local mode here lies outside the perfect crystal's phonon bands (over 1% above their top, or in a gap and 2.5% clear of them), and has at least 30% of its kinetic energy on the light atoms and their neighbours. The defect's other atoms may have modes of their own, which are given apart, and only where they were calculated and lie over 2% above the bands. The point group is that of the atoms within about 3 Å of the defect, to 0.05 Å. Modes that it makes degenerate are given as one, at their mean, since the cell's shape and its k-points can split them, and can lower the point group too. Wavenumbers are harmonic unless they're called anharmonic, and are for each element's commonest isotope. Whether a mode shows in infrared absorption or Raman scattering isn't calculated. A light atom's force constants and own wavenumbers are with every other atom held, along its three principal axes, and aren't lines of a spectrum. Its quartiles are those of the wavenumbers among which its kinetic energy along that axis is shared once all atoms move. Inside the host's bands these are rough, since they rest mostly on the perfect crystal's force constants, and are no sharp lines. A small v is a vacancy.", "structure_in_r²SCAN": {"shape": "One Li lies between the sites, with 3 O at 1.82 to 1.97 Å, 5 Zn at 2.42 to 2.62 Å and 1 Ag at 2.52 Å. One Ag lies 0.53 Å from a 4-fold site of Zn, with 4 O at 2.16 to 2.49 Å, 1 Li at 2.52 Å and 1 Zn at 2.78 Å. Those two atoms are 2.52 Å apart.", "point_group": "Cs", "atoms_Å": {"Li#1": "0.000 0.000 0.000", "O#2": "-1.688 -0.590 0.344", "O#3": "1.685 -0.607 0.354", "O#4": "0.004 1.923 0.443", "Zn#5": "1.762 1.189 1.165", "Zn#6": "-1.760 1.204 1.163", "Zn#7": "-1.705 -0.775 -1.642", "Zn#8": "1.716 -0.786 -1.630", "Ag#9": "-0.012 -2.092 1.406", "Zn#10": "0.006 2.101 -1.569", "O#11": "0.006 -1.641 -2.156", "O#12": "-0.004 -1.620 3.525", "O#13": "0.006 -3.909 0.243"}, "largest_force_left_eV/Å": 0.009}, "electrons_in_r²SCAN": {"net_spin_μB": 0, "least_gap_within_one_spin_at_the_k_point_eV": 1.96, "energies_of_other_net_spins_above_it_unrelaxed_eV": {"2 μB": 2.08}}, "top_of_the_host's_phonon_bands_in_r²SCAN": "584 cm⁻¹, from the force constants of a perfect cell of 140 sites. Those lack the long-range field of the longest longitudinal optical waves, which may lie higher, or in a gap. Without that field a gap among the optical bands can also close, and a mode in it then isn't listed.", "local_modes": [{"r²SCAN_wavenumber_cm⁻¹": 742, "degeneracy": 1, "lies": "27% above the host's phonon bands", "shares_of_its_kinetic_energy": {"Li#1": 0.72, "O#2": 0.14, "O#3": 0.12}, "moves_for_a_longest_of_1": {"Li#1": "1.00 0.02 0.00", "O#2": "-0.25 -0.12 0.07", "O#3": "-0.23 0.11 -0.07"}, "changes_of_bonds_with_those_moves": {"Li#1–O#2": 1.22, "Li#1–O#3": -1.18, "Li#1–Zn#5": -0.76, "Li#1–Zn#6": 0.73, "Li#1–Zn#7": 0.71, "Li#1–Zn#8": -0.7}, "direction_of_Li#1's_move": "90° from the c axis", "isotopes_in_r²SCAN": [{"change": "⁶Li in place of ⁷Li at Li#1", "wavenumber_cm⁻¹": 786, "shift_cm⁻¹": 44.1}], "by_method_cm⁻¹": {"r²SCAN": 742, "HSE06": 724, "PBEsol": 725, "RPBE": 732}, "methods'_range_as_%_of_their_mean": 2.5}, {"r²SCAN_wavenumber_cm⁻¹": 618, "degeneracy": 1, "lies": "6% above the host's phonon bands, but so near them that the longest longitudinal optical waves, which the cell lacks, may reach it", "shares_of_its_kinetic_energy": {"O#3": 0.32, "O#2": 0.31, "Li#1": 0.16}, "moves_for_a_longest_of_1": {"Li#1": "-0.06 0.96 -0.28", "O#2": "-0.66 -0.55 0.28", "O#3": "0.68 -0.56 0.28", "O#4": "0.01 0.07 0.04", "Zn#10": "0.00 -0.04 0.04", "O#11": "0.00 -0.10 -0.02", "O#13": "-0.01 0.01 0.11"}, "changes_of_bonds_with_those_moves": {"Li#1–O#2": 1.15, "Li#1–O#3": 1.3, "Li#1–O#4": -0.79, "Li#1–Zn#5": -0.31, "Li#1–Zn#6": -0.41, "Li#1–Zn#8": 0.16, "Li#1–Ag#9": 0.97, "Li#1–Zn#10": -0.99}, "isotopes_in_r²SCAN": [{"change": "⁶Li in place of ⁷Li at Li#1", "wavenumber_cm⁻¹": 628, "shift_cm⁻¹": 10.0}], "by_method_cm⁻¹": {"r²SCAN": 618, "HSE06": 619, "PBEsol": 597, "RPBE": 613}, "methods'_range_as_%_of_their_mean": 3.6}, {"r²SCAN_wavenumber_cm⁻¹": 367, "degeneracy": 1, "lies": "in the gap between the host's phonon bands, from 269 to 379 cm⁻¹", "shares_of_its_kinetic_energy": {"O#11": 0.23, "Li#1": 0.19, "O#12": 0.14, "O#2": 0.04, "O#3": 0.04, "O#4": 0.04, "Ag#9": 0.02}, "moves_for_a_longest_of_1": {"Li#1": "-0.01 -0.56 0.83", "O#2": "-0.30 0.08 0.09", "O#3": "0.30 0.08 0.08", "O#4": "-0.01 -0.27 0.14", "Zn#5": "-0.03 -0.05 -0.03", "Zn#6": "0.03 -0.05 -0.03", "Zn#7": "0.01 -0.06 -0.02", "Zn#8": "-0.01 -0.06 -0.02", "Ag#9": "0.00 -0.02 -0.08", "Zn#10": "0.00 0.07 -0.06", "O#11": "0.00 0.09 0.72", "O#12": "0.00 -0.16 0.55", "O#13": "0.00 0.09 0.09"}, "changes_of_bonds_with_those_moves": {"Li#1–O#4": 0.13, "Li#1–Zn#5": -0.18, "Li#1–Zn#6": -0.19, "Li#1–Zn#7": 0.38, "Li#1–Zn#8": 0.39, "Li#1–Ag#9": -0.95, "Li#1–Zn#10": 1.03}, "isotopes_in_r²SCAN": [{"change": "⁶Li in place of ⁷Li at Li#1", "no_value": "It then mixes with other modes, or no longer counts as local."}], "by_method_cm⁻¹": {"r²SCAN": 367, "HSE06": 369, "PBEsol": 355, "RPBE": 361}, "methods'_range_as_%_of_their_mean": 4.0}, {"r²SCAN_wavenumber_cm⁻¹": 355, "degeneracy": 1, "lies": "in the gap between the host's phonon bands, from 269 to 379 cm⁻¹", "shares_of_its_kinetic_energy": {"Li#1": 0.51, "O#11": 0.12, "O#3": 0.05, "O#2": 0.04, "Zn#8": 0.04, "Zn#7": 0.04}, "moves_for_a_longest_of_1": {"Li#1": "-0.01 -0.02 1.00", "O#2": "0.07 -0.17 0.02", "O#3": "-0.08 -0.18 0.04", "O#4": "0.01 -0.10 0.05", "Zn#7": "-0.09 -0.01 -0.02", "Zn#8": "0.09 -0.01 -0.02", "Zn#10": "0.00 0.06 -0.02", "O#11": "0.01 -0.12 -0.30", "O#13": "0.00 -0.11 -0.03"}, "changes_of_bonds_with_those_moves": {"Li#1–O#2": -0.21, "Li#1–O#3": -0.21, "Li#1–O#4": -0.28, "Li#1–Zn#5": -0.49, "Li#1–Zn#6": -0.5, "Li#1–Zn#7": 0.72, "Li#1–Zn#8": 0.73, "Li#1–Ag#9": -0.61, "Li#1–Zn#10": 0.67}, "direction_of_Li#1's_move": "1° from the c axis", "isotopes_in_r²SCAN": [{"change": "⁶Li in place of ⁷Li at Li#1", "no_value": "It then mixes with other modes, or no longer counts as local."}, {"change": "¹⁸O in place of ¹⁶O at O#11", "wavenumber_cm⁻¹": 351, "shift_cm⁻¹": -4.2}]}, {"r²SCAN_wavenumber_cm⁻¹": 317, "degeneracy": 1, "lies": "in the gap between the host's phonon bands, from 269 to 379 cm⁻¹", "motion": "It's mostly a motion of other atoms, with under a tenth of its kinetic energy on Li#1.", "shares_of_its_kinetic_energy": {"O#3": 0.5, "O#2": 0.11, "Zn#5": 0.08, "Zn#8": 0.07, "O#12": 0.05, "O#13": 0.03, "Zn#7": 0.02}, "moves_for_a_longest_of_1": {"Li#1": "-0.20 0.12 -0.18", "O#2": "-0.36 0.24 -0.20", "O#3": "-0.74 -0.48 0.48", "O#4": "0.06 0.02 0.02", "Zn#5": "0.08 0.18 0.04", "Zn#6": "0.03 -0.08 -0.02", "Zn#7": "0.05 0.02 0.09", "Zn#8": "0.04 0.01 -0.19", "O#11": "-0.01 0.00 0.05", "O#12": "0.01 -0.06 0.31", "O#13": "-0.02 -0.23 -0.04"}, "changes_of_bonds_with_those_moves": {"Li#1–O#2": 0.1, "Li#1–O#3": -0.17, "Li#1–Zn#5": 0.34, "Li#1–Zn#6": -0.19, "Li#1–Zn#7": -0.32, "Li#1–Zn#8": 0.2, "Li#1–Ag#9": 0.19, "Li#1–Zn#10": -0.23}, "isotopes_in_r²SCAN": [{"change": "¹⁸O in place of ¹⁶O at O#3", "wavenumber_cm⁻¹": 308, "shift_cm⁻¹": -9.8}]}, {"r²SCAN_wavenumber_cm⁻¹": 314, "degeneracy": 1, "lies": "in the gap between the host's phonon bands, from 269 to 379 cm⁻¹", "motion": "It's mostly a motion of other atoms, with under a tenth of its kinetic energy on Li#1.", "shares_of_its_kinetic_energy": {"O#2": 0.41, "O#12": 0.18, "O#13": 0.08, "Zn#7": 0.06, "Zn#6": 0.06, "Li#1": 0.03}, "moves_for_a_longest_of_1": {"Li#1": "-0.13 -0.25 0.32", "O#2": "-0.72 0.49 -0.49", "O#3": "0.10 0.08 -0.10", "O#4": "0.03 -0.04 -0.03", "Zn#6": "0.08 -0.17 -0.04", "Zn#7": "0.03 -0.03 0.19", "Zn#8": "0.03 -0.03 0.03", "Zn#10": "0.00 0.05 -0.01", "O#11": "0.00 0.01 -0.08", "O#12": "0.01 0.12 -0.65", "O#13": "0.00 0.44 0.08"}, "changes_of_bonds_with_those_moves": {"Li#1–O#2": 0.16, "Li#1–O#4": 0.12, "Li#1–Zn#6": -0.29, "Li#1–Zn#8": 0.23, "Li#1–Ag#9": -0.37, "Li#1–Zn#10": 0.44}, "isotopes_in_r²SCAN": [{"change": "⁶Li in place of ⁷Li at Li#1", "wavenumber_cm⁻¹": 314, "shift_cm⁻¹": 0.6}, {"change": "¹⁸O in place of ¹⁶O at O#2", "wavenumber_cm⁻¹": 304, "shift_cm⁻¹": -9.2}]}], "light_atoms_in_r²SCAN": [{"atom": "Li#1", "neighbours_Å": {"O#2": 1.821, "O#3": 1.826, "O#4": 1.973, "Zn#5": 2.424, "Zn#6": 2.429, "Zn#7": 2.491, "Zn#8": 2.494, "Ag#9": 2.521, "Zn#10": 2.622}, "principal_axes": [{"axis": "-1.00 -0.01 0.00", "force_constant_eV/Å²": 11.7, "own_wavenumber_cm⁻¹": 672, "quartiles_cm⁻¹": [540, 740, 740]}, {"axis": "-0.01 1.00 -0.01", "force_constant_eV/Å²": 5.87, "own_wavenumber_cm⁻¹": 477, "quartiles_cm⁻¹": [400, 490, 520]}, {"axis": "0.00 0.01 1.00", "force_constant_eV/Å²": 3.13, "own_wavenumber_cm⁻¹": 349, "quartiles_cm⁻¹": [350, 350, 370]}]}], "bonds_by_method_Å": {"mean from Li#1 to O#2 and O#3": {"r²SCAN": 1.823, "HSE06": 1.823, "PBEsol": 1.82, "RPBE": 1.828}}, "host_crystal": {"primitive_cell_Å": ["3.2354 0.0000 0.0000", "-1.6177 2.8020 0.0000", "0.0000 0.0000 5.2115"], "supercell_matrices": {"72 sites": [[-1, -3, -1], [1, 3, -1], [3, 0, -1]]}}, "run_times": ["r²SCAN relaxation, force constants and local modes, in VASP, in the small cell (73 atoms): 6,186 s on 16 vCPUs (AMD EPYC).", "HSE06 relaxation and displacements, in VASP, in the small cell (73 atoms): 3,752 s on 32 vCPUs (Intel Xeon).", "PBEsol relaxation and displacements, in VASP, in the small cell (73 atoms): 967 s on 16 vCPUs (AMD EPYC).", "RPBE relaxation and displacements, in VASP, in the small cell (73 atoms): 676 s on 16 vCPUs (AMD EPYC).", "r²SCAN single point at another spin, in VASP, in the small cell (73 atoms): 197 s on 16 vCPUs (AMD EPYC)."]}